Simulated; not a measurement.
{"series": "added HX (6.0 per nm², or 8/3 for each (1×1) cell of the unreconstructed face), on hydroxylated monoclinic ZrO₂(-111), with 4.5 bridging OH per nm²", "what_changes": "the halogen X", "about": "These values are gathered from the members' own records, and the series may have further members that aren't given here. A pair of members is compared in the methods that have both. The methods disagree on it if two put it in opposite orders, each by more than any stated margin, and it's otherwise too close to tell if one is within that margin. Signs are counted likewise. A percentage is null where the mean size is within the margin. Agreement between methods doesn't show that they're right.", "quantities": [{"quantity": "the mean energy of HX(g) → HX(surface, split or whole), in eV", "methods_and_checks": ["r²SCAN+rVV10, on the lowest structures that a search on learned potentials and DFT's relaxations found. A mean or a change counts from the starting surface. RPBE, rev-vdW-DF2 and HSE06 are single points on the r²SCAN+rVV10 structures and lattice, and of those only rev-vdW-DF2 has dispersion. The cell keeps the untreated lattice, so a modified layer can be strained. Energies have no zero-point, thermal or spin–orbit terms, and none is a barrier. These values haven't been checked against measurements."], "members": [{"member": "F", "note": "Back bonds broken in the cell: 12 (10 of them to the starting surface's bridging OH, NHₓ or F). Added atoms that lie beneath a neighbour, other than H on N, O or a halogen: 0. Still whole: 0 of the 8 HF. New bonds among the surface's own atoms: 2 Zr–O. Formed, and still on the surface: 7 H₂O (5 bonded to an atom of the surface).", "r²SCAN+rVV10": -1.64, "RPBE": -1.16, "rev-vdW-DF2": -1.48, "HSE06": -1.44}, {"member": "Cl", "note": "Back bonds broken in the cell: 6 (6 of them to the starting surface's bridging OH, NHₓ or F). Added atoms that lie beneath a neighbour, other than H on N, O or a halogen: 0. Still whole: 2 of the 8 HCl. New bonds among the surface's own atoms: 3 Zr–O. Formed, and still on the surface: 3 H₂O (3 bonded to an atom of the surface).", "r²SCAN+rVV10": -1.34, "RPBE": -0.66, "rev-vdW-DF2": -1.17, "HSE06": -1.09}], "agreement": {"margin": 0.03, "all methods": {"on_each_member's_sign": {"agree": 2, "disagree": 0}, "on_each_pair's_order": {"agree": 1, "disagree": 0}}, "RPBE against r²SCAN+rVV10": {"on_each_member's_sign": {"agree": 2, "disagree": 0}, "on_each_pair's_order": {"agree": 1, "disagree": 0}, "mean_difference": 0.58, "mean_absolute_difference_as_percent_of_the_mean_size": 38.9, "mean_absolute_difference_in_changes_between_members_as_percent_of_their_mean_size": 66.7}, "rev-vdW-DF2 against r²SCAN+rVV10": {"on_each_member's_sign": {"agree": 2, "disagree": 0}, "on_each_pair's_order": {"agree": 1, "disagree": 0}, "mean_difference": 0.165, "mean_absolute_difference_as_percent_of_the_mean_size": 11.1, "mean_absolute_difference_in_changes_between_members_as_percent_of_their_mean_size": 3.3}, "HSE06 against r²SCAN+rVV10": {"on_each_member's_sign": {"agree": 2, "disagree": 0}, "on_each_pair's_order": {"agree": 1, "disagree": 0}, "mean_difference": 0.225, "mean_absolute_difference_as_percent_of_the_mean_size": 15.1, "mean_absolute_difference_in_changes_between_members_as_percent_of_their_mean_size": 16.7}}}, {"quantity": "the rise of the vacuum level over the slab's inside, in eV", "methods_and_checks": ["r²SCAN+rVV10, on the lowest structures that a search on learned potentials and DFT's relaxations found. A mean or a change counts from the starting surface. RPBE, rev-vdW-DF2 and HSE06 are single points on the r²SCAN+rVV10 structures and lattice, and of those only rev-vdW-DF2 has dispersion. The cell keeps the untreated lattice, so a modified layer can be strained. Energies have no zero-point, thermal or spin–orbit terms, and none is a barrier. These values haven't been checked against measurements. A rebuilt layer's shift of levels depends on the structure that its search ended in, which all the methods share. In 76 such layers a second search moved it by a mean 22% (0.24 eV) in r²SCAN+rVV10, and by up to 2 eV, with a change of sign. It moved 78 plain overlayers' shifts by a mean 4%, and seven of those by 0.05 to 0.5 eV."], "members": [{"member": "F", "r²SCAN+rVV10": 0.8, "RPBE": 0.78, "rev-vdW-DF2": 0.75, "HSE06": 0.87}, {"member": "Cl", "r²SCAN+rVV10": 1.67, "RPBE": 1.65, "rev-vdW-DF2": 1.54, "HSE06": 1.73}], "agreement": {"margin": 0.03, "all methods": {"on_each_member's_sign": {"agree": 2, "disagree": 0}, "on_each_pair's_order": {"agree": 1, "disagree": 0}}, "RPBE against r²SCAN+rVV10": {"on_each_member's_sign": {"agree": 2, "disagree": 0}, "on_each_pair's_order": {"agree": 1, "disagree": 0}, "mean_difference": -0.02, "mean_absolute_difference_as_percent_of_the_mean_size": 1.6, "mean_absolute_difference_in_changes_between_members_as_percent_of_their_mean_size": 0.0}, "rev-vdW-DF2 against r²SCAN+rVV10": {"on_each_member's_sign": {"agree": 2, "disagree": 0}, "on_each_pair's_order": {"agree": 1, "disagree": 0}, "mean_difference": -0.09, "mean_absolute_difference_as_percent_of_the_mean_size": 7.3, "mean_absolute_difference_in_changes_between_members_as_percent_of_their_mean_size": 9.2}, "HSE06 against r²SCAN+rVV10": {"on_each_member's_sign": {"agree": 2, "disagree": 0}, "on_each_pair's_order": {"agree": 1, "disagree": 0}, "mean_difference": 0.065, "mean_absolute_difference_as_percent_of_the_mean_size": 5.3, "mean_absolute_difference_in_changes_between_members_as_percent_of_their_mean_size": 1.1}}}, {"quantity": "the energy to take off ZrX₄(g), in eV", "methods_and_checks": ["r²SCAN+rVV10. Each value is one local removal from the lowest structure that a search found, with ligands from within 5 Å. What stays behind was only relaxed, so a value is an upper bound, and can jump by several eV between members with the atom that was within reach and how well its hole heals. All the methods share those structures, so their agreement doesn't make such a jump a trend in etching. None has been checked against a measurement. RPBE, rev-vdW-DF2 and HSE06 are single points on the r²SCAN+rVV10 structures and lattice, and of those only rev-vdW-DF2 has dispersion. The cell keeps the untreated lattice, so a modified layer can be strained. Energies have no zero-point, thermal or spin–orbit terms, and none is a barrier."], "members": [{"member": "F", "note": "Bonds cut: 6 Zr–F and 6 Zr–O. It had 1 of its 4 ligands, but by the net change it left 1 of those behind, and took 4 from other atoms. With the rest in its lowest known form it would be 6.16 eV in r²SCAN+rVV10.", "r²SCAN+rVV10": 6.52, "RPBE": 3.18, "rev-vdW-DF2": 5.6, "HSE06": 5.26}, {"member": "Cl", "note": "Bonds cut: 6 Zr–O, 1 Zr–Cl and 2 Cl–H. It had 1 of its 4 ligands, and took 3 from other atoms.", "r²SCAN+rVV10": 5.35, "RPBE": 2.1, "rev-vdW-DF2": 4.75, "HSE06": 4.01}], "agreement": {"margin": 0.03, "all methods": {"on_each_member's_sign": {"agree": 2, "disagree": 0}, "on_each_pair's_order": {"agree": 1, "disagree": 0}}, "RPBE against r²SCAN+rVV10": {"on_each_member's_sign": {"agree": 2, "disagree": 0}, "on_each_pair's_order": {"agree": 1, "disagree": 0}, "mean_difference": -3.29, "mean_absolute_difference_as_percent_of_the_mean_size": 55.5, "mean_absolute_difference_in_changes_between_members_as_percent_of_their_mean_size": 7.7}, "rev-vdW-DF2 against r²SCAN+rVV10": {"on_each_member's_sign": {"agree": 2, "disagree": 0}, "on_each_pair's_order": {"agree": 1, "disagree": 0}, "mean_difference": -0.76, "mean_absolute_difference_as_percent_of_the_mean_size": 12.8, "mean_absolute_difference_in_changes_between_members_as_percent_of_their_mean_size": 27.4}, "HSE06 against r²SCAN+rVV10": {"on_each_member's_sign": {"agree": 2, "disagree": 0}, "on_each_pair's_order": {"agree": 1, "disagree": 0}, "mean_difference": -1.3, "mean_absolute_difference_as_percent_of_the_mean_size": 21.9, "mean_absolute_difference_in_changes_between_members_as_percent_of_their_mean_size": 6.8}}}, {"quantity": "the energy to take off H₂O(g), in eV", "methods_and_checks": ["r²SCAN+rVV10. Each value is one local removal from the lowest structure that a search found, with ligands from within 5 Å. What stays behind was only relaxed, so a value is an upper bound, and can jump by several eV between members with the atom that was within reach and how well its hole heals. All the methods share those structures, so their agreement doesn't make such a jump a trend in etching. None has been checked against a measurement. RPBE, rev-vdW-DF2 and HSE06 are single points on the r²SCAN+rVV10 structures and lattice, and of those only rev-vdW-DF2 has dispersion. The cell keeps the untreated lattice, so a modified layer can be strained. Energies have no zero-point, thermal or spin–orbit terms, and none is a barrier."], "members": [{"member": "F", "note": "Bonds cut: none. It had 2 of its 2 ligands already.", "r²SCAN+rVV10": 0.75, "RPBE": 0.37, "rev-vdW-DF2": 0.69, "HSE06": 0.55}, {"member": "Cl", "note": "Bonds cut: 2 Zr–O and 1 O–H. It had 1 of its 2 ligands, and took 1 from other atoms.", "r²SCAN+rVV10": 1.27, "RPBE": 0.39, "rev-vdW-DF2": 1.04, "HSE06": 0.95}], "agreement": {"margin": 0.03, "all methods": {"on_each_member's_sign": {"agree": 2, "disagree": 0}, "on_each_pair's_order": {"agree": 0, "disagree": 0, "too_close_to_tell": 1}}, "RPBE against r²SCAN+rVV10": {"on_each_member's_sign": {"agree": 2, "disagree": 0}, "on_each_pair's_order": {"agree": 0, "disagree": 0, "too_close_to_tell": 1}, "mean_difference": -0.63, "mean_absolute_difference_as_percent_of_the_mean_size": 62.4, "mean_absolute_difference_in_changes_between_members_as_percent_of_their_mean_size": 96.2}, "rev-vdW-DF2 against r²SCAN+rVV10": {"on_each_member's_sign": {"agree": 2, "disagree": 0}, "on_each_pair's_order": {"agree": 1, "disagree": 0}, "mean_difference": -0.145, "mean_absolute_difference_as_percent_of_the_mean_size": 14.4, "mean_absolute_difference_in_changes_between_members_as_percent_of_their_mean_size": 32.7}, "HSE06 against r²SCAN+rVV10": {"on_each_member's_sign": {"agree": 2, "disagree": 0}, "on_each_pair's_order": {"agree": 1, "disagree": 0}, "mean_difference": -0.26, "mean_absolute_difference_as_percent_of_the_mean_size": 25.7, "mean_absolute_difference_in_changes_between_members_as_percent_of_their_mean_size": 23.1}}}]}